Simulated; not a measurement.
{"formula": "Lu7YO12", "space_group": "I2_12_12_1", "property": "Bader charges", "method": {"name": "r²SCAN, with Bader's analysis of the density", "program": "our DFT code", "known_error": "In our tests on over 100 crystals, our DFT code's and VASP's mean charges of an element differed by 0.01 e in the median, and by about 0.3 e at most, in perchlorates, where our DFT code's match a calculation with all the electrons."}, "notes": ["A Bader charge is not an oxidation state: in a salt it's usually smaller, and in an alloy it also counts how the atoms share the space.", "Our own script averages the atoms' charges, and gives any maximum of the density on a bond between two like atoms of a non-metal or metalloid to those atoms.", "The remaining notes are on the crystal's structure and ground state.", "The gap in r²SCAN is typically 20 to 30% too narrow, by our tests."], "structure": {"cell": {"a": 10.386, "b": 10.392, "c": 10.393}, "sites": [["Lu", "4a", 0.2159, 0, 0.25], ["Lu", "4a", 0.718, 0, 0.25], ["Lu", "4b", 0.25, 0.2831, 0], ["Lu", "4b", 0.25, 0.7843, 0], ["Lu", "4c", 0, 0.25, 0.2169], ["Lu", "8d", 0.0008, 0.4998, 0.4985], ["Y", "4c", 0, 0.25, 0.7176], ["O", "8d", 0.0972, 0.1418, 0.3698], ["O", "8d", 0.0993, 0.3604, 0.8722], ["O", "8d", 0.1296, 0.4019, 0.1426], ["O", "8d", 0.1312, 0.0945, 0.6393], ["O", "8d", 0.1413, 0.1302, 0.0976], ["O", "8d", 0.1431, 0.3704, 0.5971]], "relaxed_in": "r²SCAN", "starting_structure": "a guess, made by putting other elements into another crystal's structure, and relaxing or resizing it with learned potentials"}, "values": {"mean_charges_e": {"Lu": 2.18, "Y": 2.21, "O": -1.46}, "mean_basin_volumes_Å3": {"Lu": 12.3, "Y": 12.7, "O": 15.1}}, "ground_state": {"method": "r²SCAN", "program": "our DFT code", "energy_above_hull_meV_per_atom": 2, "magnetic_order": "none"}, "run_times": {"this_property": ["Our DFT code, r²SCAN single point with Bader charges (40 atoms, 72 k-points): 74 s on 16 vCPUs (AMD EPYC)."]}}